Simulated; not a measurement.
{"formula": "MgSb2Se4", "space_group": "C2/m", "property": "Seebeck coefficient against doping and temperature", "of": {"carriers": "holes"}, "method": {"name": "Boltzmann equation at a constant relaxation time, on HSE06's bands with spin–orbit coupling, as our own script fitted them to its levels and r²SCAN's", "program": "The DFT code and BoltzTraP2 26.3.1", "known_error": "In our tests on 16 doped crystals with gaps under 1 eV in r²SCAN, it missed 66 measured coefficients by 20 μV/K in the median, and nine in ten by under 70."}, "notes": ["BoltzTraP2 interpolated the bands from 389 k-points that symmetry leaves distinct, and misses further points near the edges by about 1 meV.", "Each mass is that of one parabolic band with as many holes and the same conductivity or Seebeck coefficient.", "The values without an axis are for grains of all orientations side by side. In so low a symmetry the axes are the conductivity's principal ones, which are found anew at each doping and temperature.", "While one sign of carrier conducts, the coefficient depends on how the relaxation time changes with energy, and not on its length. The second set of values has scattering in proportion to the density of states, which in doped crystals missed measurements by more, nearly always falling short, and sometimes had the wrong sign.", "Doping only moves the Fermi level in the static crystal's bands, which is crude at 10²¹ per cm³. Phonon drag and polarons are left out, and whether the crystal can be so doped or so heated isn't calculated.", "The remaining notes are on the crystal's structure and ground state.", "Without spin–orbit coupling, a narrow gap in r²SCAN+rVV10 of a compound of Sb, Te, Hg or Tl can be too wide as well as too narrow."], "caution": "Some of these results are doubtful; see the notes after them.", "structure": {"cell": {"a": 13.222, "b": 3.961, "c": 7.781, "beta": 103.13}, "sites": [["Mg", "2a", 0, 0, 0], ["Sb", "4i", 0.2646, 0, 0.7604], ["Se", "4i", 0.1194, 0, 0.3365], ["Se", "4i", 0.3784, 0, 0.0831]], "relaxed_in": "r²SCAN+rVV10", "starting_structure": "a guess, made by putting other elements into another crystal's structure, and relaxing or resizing it with learned potentials"}, "values": {"net_doping_per_cm3": [1e+18, 1e+19, 1e+20, 1e+21], "seebeck_coefficient_microvolt_per_K": {"300 K": [478, 281, 104, 45], "600 K": [565, 367, 182, 79], "900 K": [628, 434, 245, 110]}, "seebeck_coefficient_with_scattering_by_density_of_states_microvolt_per_K": {"300 K": [449, 253, 77, -2], "600 K": [517, 319, 127, 3], "900 K": [551, 363, 168, 27]}, "seebeck_coefficient_by_axis_microvolt_per_K": {"best conducting": {"300 K": [476, 280, 102, 28], "600 K": [558, 361, 174, 50], "900 K": [612, 415, 224, 72]}, "second": {"300 K": [470, 274, 95, 75], "600 K": [550, 352, 166, 126], "900 K": [609, 413, 224, 162]}, "third": {"300 K": [509, 311, 128, 37], "600 K": [615, 418, 233, 66], "900 K": [695, 506, 317, 94]}}, "conductivity_over_relaxation_time_1e18_per_ohm_m_s": {"300 K": [0.043, 0.43, 4.3, 30], "600 K": [0.041, 0.41, 4.0, 29], "900 K": [0.037, 0.37, 3.6, 27]}, "conductivity_over_relaxation_time_by_axis_1e18_per_ohm_m_s": {"best conducting": {"300 K": [0.076, 0.76, 7.3, 44], "600 K": [0.071, 0.7, 6.7, 39], "900 K": [0.06, 0.6, 5.6, 35]}, "second": {"300 K": [0.039, 0.39, 3.6, 27], "600 K": [0.034, 0.34, 3.1, 29], "900 K": [0.028, 0.28, 2.6, 30]}, "third": {"300 K": [0.015, 0.15, 1.8, 19], "600 K": [0.019, 0.19, 2.1, 18], "900 K": [0.023, 0.23, 2.4, 16]}}, "undoped_seebeck_coefficient_microvolt_per_K": {"600 K": -426, "900 K": -300}, "undoped_seebeck_coefficient_with_scattering_by_density_of_states_microvolt_per_K": {"600 K": -863, "900 K": -580}, "undoped_seebeck_coefficient_by_axis_microvolt_per_K": {"best conducting": {"600 K": -924, "900 K": -612}, "second": {"600 K": -96, "900 K": -61}, "third": {"600 K": 193, "900 K": 135}}, "undoped_conductivity_over_relaxation_time_1e18_per_ohm_m_s": {"600 K": 3.5e-05, "900 K": 0.0032}, "undoped_conductivity_over_relaxation_time_by_axis_1e18_per_ohm_m_s": {"best conducting": {"600 K": 4.8e-05, "900 K": 0.0048}, "second": {"600 K": 3.9e-05, "900 K": 0.0033}, "third": {"600 K": 1.8e-05, "900 K": 0.0016}}, "undoped_carriers_of_each_sign_per_cm3": {"600 K": 260000000000000.0, "900 K": 2.6e+16}, "fermi_level_below_the_valence_band_top_eV": {"300 K": [-0.09, -0.02, 0.08, 0.31], "600 K": [-0.22, -0.1, 0.05, 0.3], "900 K": [-0.38, -0.2, 0.0, 0.27]}, "conductivity_mass_in_electron_masses": {"300 K": [0.65, 0.65, 0.66, 0.95], "600 K": [0.68, 0.69, 0.71, 0.99], "900 K": [0.76, 0.77, 0.79, 1.0]}, "seebeck_mass_in_electron_masses": {"300 K": [0.89, 0.88, 0.81, 1.5], "600 K": [0.87, 0.87, 0.88, 1.4], "900 K": [0.97, 0.97, 1.0, 1.3]}, "highest_power_factor_over_relaxation_time_1e10_W_per_m_K2_s": {"300 K": 6.0, "600 K": 18, "900 K": 33}, "doping_at_that_power_factor_per_cm3": {"300 K": 9e+20, "600 K": 9e+20, "900 K": 9e+20}, "seebeck_coefficient_at_that_power_factor_microvolt_per_K": {"300 K": 47, "600 K": 83, "900 K": 114}, "with_a_coefficient_of_at_least_100_microvolt_per_K": {"highest_power_factor_over_relaxation_time_1e10_W_per_m_K2_s": {"300 K": 4.9, "600 K": 17}, "doping_at_that_power_factor_per_cm3": {"300 K": 5e+19, "600 K": 5e+20}, "seebeck_coefficient_at_that_power_factor_microvolt_per_K": {"300 K": 151, "600 K": 101}}, "gap_of_these_bands_eV": 1.21}, "ground_state": {"method": "r²SCAN+rVV10", "program": "dft", "energy_above_hull_meV_per_atom": 9, "magnetic_order": "none"}, "notes_on_the_results": {"notes": ["The bands are r²SCAN's, corrected by a fit to HSE06's own levels at 39 k-points. Near the edges the fit misses a point that is left out of it by about 2 meV, on average.", "The bands have a gap of 1.21 eV, against a gap of 0.92 eV in r²SCAN with spin–orbit coupling.", "Within 0.3 eV of their top, the valence bands have maxima at the zone-boundary point k = (0, 0, 0.5) (one valley). Here k is in the reciprocal axes of the conventional cell. Valleys with a barrier of under 15 meV between them count as one.", "The undoped values hang on the gap, and the coefficient above all on the assumption that electrons and holes have the same relaxation time. At 600 and 900 K they hold only for a perfect crystal, since a real one's defects can outnumber so few carriers. At 600 K the coefficient can be tens of μV/K off, since the sums count no state over 18 kT from the Fermi level. At 300 K the gap is too wide for the sums to give them.", "The highest power factor is sought among the dopings of 10¹⁷ to 10²¹ per cm³ that give the coefficient the carriers' own sign, and leave the Fermi level within 0.5 eV of the gap. At 300 and 600 K its coefficient is under 100 μV/K in size, so the carriers' own conduction of heat would leave a poor thermoelectric."]}, "run_times": {"this_property": ["r²SCAN single point, 2 runs (7 atoms): 6 s (60 k-points) and 12 s (200 k-points) on 4 vCPUs (AMD EPYC).", "r²SCAN single point with band energies, 3 runs (7 atoms, 60 k-points): from 6 s (bands at 15 k-points) to 15 s (bands at 103 k-points) on 4 vCPUs (AMD EPYC), summing to 29 s.", "r²SCAN+SOC single point with band energies, 8 runs (7 atoms, 60 k-points): from 6 s (bands at 7 k-points) to 20 s (bands at 78 k-points) on 16 vCPUs (AMD EPYC), summing to 1.9 min.", "Gaussian-process model of a hybrid's correction to the bands, 3 runs: 1 s each on 4 vCPUs (AMD EPYC), summing to 3 s.", "HSE06+SOC single point with band energies, 2 runs (7 atoms, 25 k-points, light settings): 70 s (bands at 12 k-points) and 79 s (bands at 18 k-points) on 16 vCPUs (AMD EPYC).", "BoltzTraP2, band interpolation and Boltzmann transport (7 atoms, 4 bands, 389 irreducible k-points): 4 s on 4 vCPUs (AMD EPYC).", "BoltzTraP2, band interpolation and search for valleys (7 atoms, 4 bands, 389 irreducible k-points): 3 s on 4 vCPUs (AMD EPYC).", "Together these used 73 vCPU-minutes."]}}